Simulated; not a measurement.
{"series": "H at the Σ9 (221)[1-10] symmetric tilt boundary of fcc metals", "what_changes": "the host", "about": "These values are gathered from the members' own records, and the series may have further members that aren't given here. A pair of members is compared in the methods that have both. The methods disagree on it if two put it in opposite orders, each by more than any stated margin, and it's otherwise too close to tell if one is within that margin. Signs are counted likewise. A percentage is null where the mean size is within the margin. Agreement between methods doesn't show that they're right.", "quantities": [{"quantity": "segregation energy, in eV: the guest's lowest form at the boundary less its lowest in the bulk, so negative where it's bound", "methods_and_checks": [{"for": ["Ni"], "about": "In our tests on 14 cases in metals, twice the area moved the lowest segregation energy by 0.04 eV on average (6% of the mean size, and at most 0.20 eV), and the change in the work of separation by 0.05 eV on average (5% of the mean size, and at most 0.39 eV). Harder searches on other potentials found a form over 0.05 eV lower, in the bulk or at the boundary, in none of 40 random cases, and on the faces in 1 of 40. This sort missed its lab check, of segregation energies in metals. Differences between guests' enthalpies in one metal were off by 0.43 eV, or 139% of their measured size. The median of three of our higher-energy boundaries stood for a polycrystal. Ours is the lowest site's energy at 0 K, while a measurement is made hot, and averages over many sites."}, {"for": ["Cu", "Rh", "Ir"], "about": "r²SCAN relaxations, from a learned potential's search, with the other methods as single points on those structures, scaled to their own lattices. They're at 0 K, with one guest in a small periodic cell. In our tests on 14 cases in metals, twice the area moved the lowest segregation energy by 0.04 eV on average (6% of the mean size, and at most 0.20 eV), and the change in the work of separation by 0.05 eV on average (5% of the mean size, and at most 0.39 eV). Harder searches on other potentials found a form over 0.05 eV lower, in the bulk or at the boundary, in none of 40 random cases, and on the faces in 1 of 40. This sort missed its lab check, of segregation energies in metals. Differences between guests' enthalpies in one metal were off by 0.43 eV, or 139% of their measured size. The median of three of our higher-energy boundaries stood for a polycrystal. Ours is the lowest site's energy at 0 K, while a measurement is made hot, and averages over many sites."}], "members": [{"member": "Ni"}, {"member": "Cu", "r²SCAN": -0.2, "PBEsol": -0.18, "RPBE": -0.15}, {"member": "Rh", "r²SCAN": -0.34, "PBEsol": -0.34, "RPBE": -0.27}, {"member": "Ir", "r²SCAN": -0.88, "PBEsol": -0.82, "RPBE": -0.78}]}, {"quantity": "change in the ideal work of separation, in eV for each guest, when the boundary is parted into two free faces, with the guest in its lowest form on or just under either face", "methods_and_checks": [{"for": ["Ni"], "about": "In our tests on 14 cases in metals, twice the area moved the lowest segregation energy by 0.04 eV on average (6% of the mean size, and at most 0.20 eV), and the change in the work of separation by 0.05 eV on average (5% of the mean size, and at most 0.39 eV). Harder searches on other potentials found a form over 0.05 eV lower, in the bulk or at the boundary, in none of 40 random cases, and on the faces in 1 of 40. This sort passed its lab check, of the sign of a guest's effect on cohesion in metals. Most of those measurements are loose, and the size of the change is unchecked."}, {"for": ["Cu", "Rh", "Ir"], "about": "r²SCAN relaxations, from a learned potential's search, with the other methods as single points on those structures, scaled to their own lattices. They're at 0 K, with one guest in a small periodic cell. In our tests on 14 cases in metals, twice the area moved the lowest segregation energy by 0.04 eV on average (6% of the mean size, and at most 0.20 eV), and the change in the work of separation by 0.05 eV on average (5% of the mean size, and at most 0.39 eV). Harder searches on other potentials found a form over 0.05 eV lower, in the bulk or at the boundary, in none of 40 random cases, and on the faces in 1 of 40. This sort passed its lab check, of the sign of a guest's effect on cohesion in metals. Most of those measurements are loose, and the size of the change is unchecked."}], "members": [{"member": "Ni"}, {"member": "Cu", "r²SCAN": -0.61, "PBEsol": -0.53, "RPBE": -0.53}, {"member": "Rh", "note": "In r²SCAN, on the faces, the cell without the guest is magnetic, which may be an artefact.", "r²SCAN": -0.54, "PBEsol": -0.49, "RPBE": -0.5}, {"member": "Ir", "r²SCAN": -0.82, "PBEsol": -0.77, "RPBE": -0.78}]}]}